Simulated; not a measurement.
{"formula": "Ti13Te24", "space_group": "P-1", "property": "Bader charges", "method": {"name": "r²SCAN+rVV10, with Bader's analysis of the density", "program": "our DFT code", "known_error": "In our tests on over 100 crystals, our DFT code's and VASP's mean charges of an element differed by 0.01 e in the median, and by about 0.3 e at most, in perchlorates, where our DFT code's match a calculation with all the electrons."}, "notes": ["Sites are numbered by element in the order of the structure's list, and are given only where an element's atoms differ by 0.05 e or more.", "A Bader charge is not an oxidation state: in a salt it's usually smaller, and in an alloy it also counts how the atoms share the space.", "Our own script averages the atoms' charges, and gives any maximum of the density on a bond between two like atoms of a non-metal or metalloid to those atoms.", "Electrons between the atoms, as in an electride, count as an atom's unless the density has a maximum there.", "The values leave out spin–orbit coupling."], "structure": {"cell": {"a": 10.04, "b": 10.041, "c": 11.442, "alpha": 67.71, "beta": 67.64, "gamma": 82.22}, "sites": [["Ti", "1a", 0, 0, 0], ["Ti", "1c", 0, 0.5, 0], ["Ti", "1d", 0.5, 0, 0], ["Ti", "2i", 0.0015, 0.4997, 0.6616], ["Ti", "2i", 0.2382, 0.2391, 0.8402], ["Ti", "2i", 0.2444, 0.2572, 0.1692], ["Ti", "2i", 0.2455, 0.2537, 0.4983], ["Ti", "2i", 0.4933, 0.0053, 0.3325], ["Te", "2i", 0.0485, 0.7085, 0.7465], ["Te", "2i", 0.0499, 0.7129, 0.4131], ["Te", "2i", 0.0577, 0.7093, 0.0784], ["Te", "2i", 0.2034, 0.0319, 0.0956], ["Te", "2i", 0.2017, 0.039, 0.4192], ["Te", "2i", 0.2047, 0.0297, 0.7485], ["Te", "2i", 0.2937, 0.4571, 0.5855], ["Te", "2i", 0.2939, 0.4569, 0.9128], ["Te", "2i", 0.2957, 0.4638, 0.2486], ["Te", "2i", 0.4591, 0.7864, 0.9194], ["Te", "2i", 0.4603, 0.7882, 0.5813], ["Te", "2i", 0.4626, 0.7889, 0.2505]], "relaxed_in": "r²SCAN+rVV10", "starting_structure": "a guess, made by putting other elements into another crystal's structure, and relaxing or resizing it with learned potentials"}, "values": {"mean_charges_e": {"Ti": 1.46, "Te": -0.79}, "charges_of_unlike_sites_e": {"Ti1": 1.36, "Ti2": 1.47, "Ti3": 1.47, "Ti4": 1.47, "Ti5": 1.44, "Ti6": 1.47, "Ti7": 1.47, "Ti8": 1.48, "Te1": -0.77, "Te2": -0.77, "Te3": -0.89, "Te4": -0.88, "Te5": -0.75, "Te6": -0.88, "Te7": -0.75, "Te8": -0.76, "Te9": -0.75, "Te10": -0.77, "Te11": -0.75, "Te12": -0.75}, "mean_basin_volumes_Å3": {"Ti": 11.1, "Te": 35.1}}, "ground_state": {"method": "r²SCAN+rVV10", "program": "our DFT code", "energy_above_hull_meV_per_atom": 5, "magnetic_order": "none"}, "run_times": {"this_property": ["Our DFT code, r²SCAN+rVV10 single point with Bader charges (37 atoms, 180 k-points): 5.7 min on 16 vCPUs (AMD EPYC)."]}}